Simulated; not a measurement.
{"formula": "Sr3Lu4O9", "space_group": "R3", "property": "band gap", "method": {"name": "HSE06, without phonons or spin–orbit coupling, but for the values that name the coupling", "program": "dft"}, "notes": ["The change that spin–orbit coupling makes to the gap is from HSE06 made self-consistent with it."], "values": {"band_gap_eV": 4.97, "gap_type": "direct", "valence_top_at": "Γ", "conduction_bottom_at": "Γ", "least_direct_gap_eV": 4.97, "band_gap_with_spin_orbit_eV": 4.93, "least_direct_gap_with_spin_orbit_eV": 4.93}, "structure": {"cell": {"a": 5.862, "c": 24.71}, "sites": [["Sr", "3a", 0, 0, 0], ["Sr", "3a", 0, 0, 0.1704], ["Sr", "3a", 0, 0, 0.568], ["Lu", "3a", 0, 0, 0.3047], ["Lu", "3a", 0, 0, 0.4296], ["Lu", "3a", 0, 0, 0.743], ["Lu", "3a", 0, 0, 0.8685], ["O", "9b", 0.0218, 0.6133, 0.0351], ["O", "9b", 0.0821, 0.3449, 0.4775], ["O", "9b", 0.0875, 0.7491, 0.9188]], "relaxed_in": "r²SCAN", "starting_structure": "a guess, made by putting other elements into another crystal's structure, and relaxing or resizing it with learned potentials"}, "ground_state": {"method": "r²SCAN", "program": "dft", "energy_above_hull_meV_per_atom": 53, "band_gap_eV": 3.81, "magnetic_order": "none"}, "notes_on_the_results": {"on_the_method": {"known_error": "In our tests on crystals other than halides to which it gave 4 to 6 eV, HSE06 missed 14 measured band gaps by 0.4 eV on average, nearly always too narrow, and 28 edges of absorption by as much, either way."}}, "run_times": {"this_property": ["HSE06 single point with band energies (16 atoms, 25 k-points, bands at 3 k-points): 24 s on 16 vCPUs (AMD EPYC).", "r²SCAN+SOC single point with band energies (16 atoms, 32 k-points, with a search for the band edges over many further k-points): 16 s on 16 vCPUs (AMD EPYC).", "HSE06+SOC single point (16 atoms, 25 k-points): 78 s on 16 vCPUs (AMD EPYC).", "Together these used 31 vCPU-minutes."]}}